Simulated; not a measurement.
{"reaction": "MoOCl4 + Si(OSiH3)3 → MoOCl3 + SiCl(OSiH3)3", "site": "Si(OSiH3)3 stands for an E′ centre, which is a threefold Si with an unpaired electron. The surface is silica.", "what": "Abstraction. It breaks Mo–Cl, and makes Si–Cl.", "about": "In area-selective deposition, unwanted growth often starts at a few sites or flaws of the surface that should stay bare. This is one first reaction at such a site, of a precursor, a fragment of one, an inhibitor, a co-reactant or a by-product. The second reactant is a small molecule that stands for one site of a surface, and its other groups only cap the bonds that would go on into the solid. It's free in the gas, so it lacks the solid's stiffness, crowding and neighbouring sites, and a cap that bends round and binds can set a value or a trend. Each molecule is taken as a monomer, though some dimerise, as many of Al's do. The entropies and rates are those of two free molecules, so they don't give a chance of sticking to a surface. The reaction was listed by rule, so the same pair may react faster in another way, and its molecules may never have been made. A complex may be held by a cap, and needn't be the lowest. Formulas show which atoms were joined at the start, and no multiple bonds.", "method": {"program": "PySCF 2.15.1, in Gaussian basis sets with density fitting. Elements beyond Kr have scalar-relativistic core potentials, and lighter ones no relativity.", "search": "The learned potential OrbMol-v2 searched each molecule's shapes, conformers and spins. It sought the path from random guesses with the bonds half made, and by drawing the free molecules together, and followed each saddle down on both sides. Isomers of one complex are taken to interconvert freely.", "structures": "The lowest few forms of each molecule and the lowest path's saddles were relaxed in ωB97X-D3(BJ), in def2-TZVP with def2-SVP on C and H. So were that path's intermediates, and the reactants' complex and the deepest one where the potential binds them by over 34 kJ/mol, in one whole spin. That functional also gave the harmonic vibrations (by finite differences), the dipoles, the Mayer bond orders and the Hirshfeld charges, whose free atoms are spherical, spin-restricted Hartree–Fock ones.", "energies": "Single points on those structures in def2-TZVPD, with no counterpoise correction. ωB97M-V is the main method, and each molecule has the spin that is lowest in it. Open shells are unrestricted, and so is a singlet saddle, pair's complex or molecule with a partly filled d shell, where ωB97X-D3(BJ) finds that lower. Those states were tested for stability only in that functional, from which the others start. The d⁰ molecules of Cr, Ru and Os were tested too, unless a doubt says otherwise, but are taken as open shells only where all four functionals prefer that by 8 kJ/mol or more, since exact exchange favours it. Other singlet molecules are restricted and untested. r²SCAN has no exact exchange, and usually puts barriers too low. Spin–orbit coupling is left out, but for the levels of free O, OH and halogen atoms, which are from separate first-order PBE0 runs in our DFT code.", "CCSD(T)": "On restricted Hartree–Fock orbitals with a frozen core, in def2-TZVPP, plus MP2's change on going to def2-QZVPP. It isn't extrapolated to a complete basis. Transition metals' outer s and p shells, and the d shells of Ga to Br and In to I, are correlated in these valence bases with no counterpoise correction, which overbinds their saddles and complexes (by up to 26 kJ/mol, or 39%, in a few tests in MP2).", "thermal_terms": "Ideal gases at 1 bar, of rigid rotors with unscaled harmonic vibrations, each in one conformer. The entropy of modes under about 100 cm⁻¹ is damped by Grimme's formula. All the methods share these terms.", "rates": "Transition-state theory from the free reactants over each saddle, with Eckart's tunnelling. That is in series with their meeting, as hard spheres 5 Å across, and with the products' parting, by detailed balance with such a meeting (or for a single product, with its falling apart at kT/h). They're forward rates, in the limit of high pressure, with any complex in a steady state. An error of 10 kJ/mol changes one eightfold at 300 °C. The shared entropies' error can be tenfold too, and isn't in the spread."}, "known_errors": ["Against measurements on small molecules, ωB97M-V missed three of our five marks. Its reaction enthalpies are off by 7 kJ/mol on average (8%) in 27 cases with no transition metal, which passed, and by 20 (24%) in 14 with one, which missed. Its 16 rates of abstraction are off threefold on average, which passed. Its 12 other rates are off twentyfold, and their changes between like cases by 106%, which missed. The worst are its only two of transition metals: Ti(NMe2)4 with NH3 is ten million times too slow, for no known reason, and Fe(CO)4 with H2, which changes spin, 20,000 times too fast. Its 20 activation energies are off by 7 kJ/mol (42%), which missed. In that order CCSD(T), which lacks that Ti case, is off by 6%, 16%, elevenfold, eightfold and 21%. Four more cases have no calculated rate. Nearly all the rates are of silanes and germanes, and none is of Mo, W, Ru, Rh or Ir, nor of an exchange between centres, a silylation, an addition to an oxo or a transfer of O.", "In 47 random cases with a rate, most of them small, a separate search from other random starts gave one over ten times higher in 1 (2%), by 300,000 times, and over ten times lower in 2.", "DFT refines only the potential's lowest saddle for a stage, unless that fails. ", "No site's model was checked against a measurement on a surface. So a small difference between two sites may be chance."], "molecules": {"MoOCl4": {"spin": "singlet", "reacting_bonds": ["Mo–Cl 2.27 Å, order 1.09"], "charges_e": ["Mo +0.82"], "dipole_D": 0.01, "symmetry_number": 4}, "Si(OSiH3)3": {"spin": "doublet", "dipole_D": 0.33, "symmetry_number": 3}, "MoOCl3": {"spin": "doublet", "charges_e": ["Mo +0.76"], "dipole_D": 0.93, "symmetry_number": 1}, "SiCl(OSiH3)3": {"spin": "singlet", "reacting_bonds": ["Si–Cl 2.06 Å, order 1.12"], "charges_e": ["Si +0.57"], "dipole_D": 0.12, "symmetry_number": 3}}, "reaction_enthalpy_at_298_K_kJ_mol": {"ωB97M-V": -330.4, "PW6B95-D3(BJ)": -295.6, "PBE0-D3(BJ)": -289.0, "r²SCAN-D4": -255.2, "CCSD(T)": -303.3, "range": "75.2 kJ/mol, 26% of their mean size", "signs": "agree"}, "of_which_zero_point_kJ_mol": 2.5, "reaction_entropy_at_298_K_J_mol_K": 13.8, "ωB97M-V_reaction_free_energy_at_1_bar_kJ_mol": {"100 °C": -335.4, "200 °C": -336.5, "300 °C": -337.5, "400 °C": -338.4}, "paths": [{"whole_spin": "doublet", "tries": 76, "path": "The lowest found. A lower one may exist.", "stages": [{"no_barrier": "On the potential the free reactants can fall together into the products' complex with no barrier. ωB97X-D3(BJ) single points at 19 places on that approach, from -235 to -387 kJ/mol over those molecules in their lowest spins, show none over 4 kJ/mol, though one between two of them wouldn't show, and that functional and basis tend to bind more than ωB97M-V does."}], "lowest_complexes_found": [{"what": "the products' complex", "enthalpy_over_the_free_reactants_at_298_K_kJ_mol": {"ωB97M-V": -384.3, "PW6B95-D3(BJ)": -353.7, "PBE0-D3(BJ)": -335.7, "r²SCAN-D4": -290.6, "range": "93.7 kJ/mol, 27% of their mean size", "signs": "agree"}, "entropy_at_298_K_J_mol_K": -219.6, "parting": ["Mo–Cl 2.62 Å, order 0.41"], "forming": ["Si–Cl 2.09 Å, order 0.96"], "other_bonds_between_the_two": ["Mo–O 2.44 Å, order 0.14"], "charge_on_the_first_reactants_atoms_e": -0.18, "spin_on_them": 0.99}]}], "rates": {"no_saddle": "The methods enter only by the reaction's free energy, so their agreement says nothing of the rate's error.", "°C": [100, 200, 300, 400], "log10_rate_constant_cm3_per_molecule_and_s": {"hard spheres": [-9.7, -9.6, -9.6, -9.5]}, "ωB97M-V_log10_chance_per_collision": [0.0, 0.0, 0.0, 0.0], "ωB97M-V_limited_at_300_°C_by": "the reactants' meeting, so this is only a ceiling, and the need to line up can make the real rate far lower"}, "run_times": ["search over shapes, conformers and spins, with the learned potential OrbMol-v2, 4 runs (5 to 17 atoms): 16 to 60 s each on 4 vCPUs (AMD EPYC, Intel Xeon).", "ωB97X-D3(BJ) relaxations and vibrations, and single points in four functionals, in PySCF, 2 runs (6 to 16 atoms): 326 to 1,794 s each on 8 vCPUs (AMD EPYC).", "ωB97X-D3(BJ) relaxations and vibrations, and single points in four functionals, in PySCF, 2 runs (5 to 17 atoms): 846 to 859 s each on 16 vCPUs (AMD EPYC).", "search for a reaction's path, with the learned potential OrbMol-v2 (22 atoms): 296 s on 16 vCPUs (Intel Xeon).", "ωB97X-D3(BJ) single points along a path, in PySCF (22 atoms): 4,621 s on 32 vCPUs (AMD EPYC).", "ωB97X-D3(BJ) relaxation of a complex, its vibrations, and single points in four functionals, in PySCF (22 atoms): 8,915 s on 32 vCPUs (AMD EPYC).", "CCSD(T) in a triple-zeta basis, and MP2 in that and a quadruple-zeta one, in PySCF (6 atoms): 504 s on 8 vCPUs (AMD EPYC).", "CCSD(T) in a triple-zeta basis, and MP2 in that and a quadruple-zeta one, in PySCF, 2 runs (16 to 17 atoms): 2,468 to 6,995 s each on 32 vCPUs (AMD EPYC).", "CCSD(T) in a triple-zeta basis, and MP2 in that and a quadruple-zeta one, in PySCF (5 atoms): 1,049 s on 16 vCPUs (AMD EPYC)."]}